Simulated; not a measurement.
{"formula": "SrAgGe", "space_group": "Imm2", "property": "Bader charges", "method": {"name": "r²SCAN, with Bader's analysis of the density", "program": "our DFT code", "known_error": "In our tests on over 100 crystals, our DFT code's and VASP's mean charges of an element differed by 0.01 e in the median, and by about 0.3 e at most, in perchlorates, where our DFT code's match a calculation with all the electrons."}, "notes": ["A Bader charge is not an oxidation state: in a salt it's usually smaller, and in an alloy it also counts how the atoms share the space.", "Our own script averages the atoms' charges, and gives any maximum of the density on a bond between two like atoms of a non-metal or metalloid to those atoms.", "Electrons between the atoms, as in an electride, count as an atom's unless the density has a maximum there."], "values": {"mean_charges_e": {"Sr": 1.36, "Ag": -0.56, "Ge": -0.8}, "mean_basin_volumes_Å3": {"Sr": 19.1, "Ag": 25.6, "Ge": 26.9}}, "structure": {"cell": {"a": 4.735, "b": 7.444, "c": 8.129}, "sites": [["Sr", "2a", 0, 0, 0], ["Sr", "2b", 0, 0.5, 0.0699], ["Ag", "4d", 0, 0.2147, 0.3705], ["Ge", "4d", 0, 0.3132, 0.7034]], "relaxed_in": "r²SCAN", "starting_structure": "a guess, made by putting other elements into another crystal's structure, and relaxing or resizing it with learned potentials"}, "ground_state": {"method": "r²SCAN", "program": "our DFT code", "energy_above_hull_meV_per_atom": 4, "magnetic_order": "none"}, "run_times": {"this_property": ["Our DFT code, r²SCAN single point with Bader charges (6 atoms, 648 k-points): 28 s on 4 vCPUs (AMD EPYC)."]}}